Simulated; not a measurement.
{"property": "binding of a point defect to a dislocation", "host": "Pt", "host_structure": "fcc", "dislocation": "1/2⟨110⟩ edge dislocation", "burgers_vector": "1/2⟨110⟩, 2.77 Å long", "line": "⟨112⟩", "glide_plane": "{111}", "defect": "Ag in place of Pt", "series": ["Substitutes for Pt, and its vacancy, at the 1/2⟨110⟩ edge dislocation in Pt, by defect", "Ag in place of Pt at the dislocations of Pt, by dislocation", "Substitutional Ag at the 1/2⟨110⟩ edge dislocation in fcc elements, by host"], "definition": "The defect's energy in the perfect crystal less that at its best place found at the core, each over the same cell without it, so that a positive value means attraction. The defect is defined by the atoms added and removed, and may take any shape.", "cell": "A periodic cell of 744 atoms, 9.6 Å long along the line, has two straight dislocations of opposite sign. Each lies 25 Å from the nearest other, and the cell was strained to cancel its mean normal stresses across the line, which leaves shear stresses of up to 0.5 GPa. Like dislocations repeat every 43 Å on a glide plane, which makes a split or spread core narrower than a lone one. One dislocation takes the defect.", "method": "Plane-wave PAW DFT in our DFT code, at 0 K, with no vibrations or spin–orbit coupling. Every run has a cutoff of 330 eV (the middle of its fade, and below the program's default for many elements), with our DFT code's larger frozen core for Pt, and Gaussian smearing of 0.25 eV. PBEsol relaxed the structures, at its own lattice. The values in r²SCAN and RPBE are single points on those, scaled to each one's own volume. Each supercell's energy follows our DFT code's search for lower electronic states, magnetic ones included. The reference is a perfect supercell of 288 atoms with the same length along the line. Forces are under 0.02 eV/Å, with the atoms over 11 Å across the line from the defect held, on a 1×1×2 k-mesh that is shifted by a quarter step. Half-shifted meshes of 2×2×7 and 3×3×7 in the two cells, run from the same moments with no new search, change PBEsol's binding by +0.00 eV, which is added to each method's value. They also decide between places within 0.08 eV.", "search": "At the core the learned potential PET-MAD made 47 relaxations, from unlike sites and from random leaps. DFT relaxed 5 structures: the lowest of those and some sites picked for their strain or bonding. The perfect crystal was searched likewise, with 1 in DFT.", "known_errors": "This kind of calculation narrowly missed its check against measurements. r²SCAN gave 9 of 13 bindings within a factor of 1.5 (median error 18%), while H in Al, N in Fe, O in Ta and Ag in Al were 36 to 70% too weak. Differences between like cases had 13 of 16 signs right, but a median error of 53%, where 50% was allowed. That covers only the hosts Al, Fe, Ni, Cu, Ag, Ta and W. In a test with embedded-atom potentials, this cell bound a vacancy 16% more strongly in Al and 26% more strongly in Cu than a cell over twice as wide. In 5 DFT repeats, a line at least half as long again changed the binding by 0.015 eV (3%) on average. In 11 random cases, a search twice as wide and from another seed changed none by over 0.03 eV (3%). On nine bindings in Al, Cu, Mo and W, eight of them in smaller cells, r²SCAN in VASP differed by 0.012 eV (2%) on average, and by at most 0.035 eV (9%). On 27 in Al, Nb and Ta it differed by 0.029 eV (4%) on average, and most for Fe, whose moments differed too: by 0.12 eV (14%) in Ta, and by 0.23 eV in Nb, where our DFT code found no binding. In 58 tests of r²SCAN, PBEsol and RPBE on small cells, these settings gave forces within 0.5% of those at 600 eV with the default cores.", "binding_energy_eV": {"PBEsol": 0.26, "r²SCAN": 0.28, "RPBE": 0.29}, "agreement": "All find attraction. They span 0.03 eV, or 11% of their mean size.", "by_place": {"about": "PBEsol's binding at each unlike place that it relaxed, on the relaxations' mesh, plus the finer meshes' change of the best place's binding. So the other rows can be 0.1 eV off.", "columns": ["x from the core's middle (Å)", "y", "the clean site's volume (% over the crystal's)", "nearest atoms", "binding (eV)"], "rows": [[-0.5, 1.3, 8.3, "12 Pt at 2.68–3.15 Å", 0.26], [1.0, 1.3, 8.3, "12 Pt at 2.69–3.14 Å", 0.25], [7.8, -12.2, -0.1, "12 Pt at 2.77–2.80 Å", 0.0, "between the dislocations"], [-3.1, -0.9, -1.6, "11 Pt at 2.63–2.87 Å", -0.19], [3.5, -0.9, -1.5, "11 Pt at 2.63–2.86 Å", -0.2]]}, "structures_in_PBEsol": {"about": "Of the main states. Atoms are given in Å from the guest, with z along the line, and at the core y normal to {111}. The crystal's nearest neighbours are 2.77 Å apart. A Löwdin charge depends on its basis, and suits only a comparison of the two places.", "clean_core": {"atoms_unlike_the_crystal's_by_common_neighbour_analysis_in_4.80_ang_of_line": {"hcp": 6, "other": 8}}, "at_the_core": {"ang_from_the_core's_middle": 1.4, "side": "away from the extra half-plane (stretched)", "clean_site's_Voronoi_volume_percent_over_the_crystal's": 8.3, "nearest_atoms": "12 Pt at 2.68–3.15 Å", "ang_off_its_site": 0.04, "host_atoms_that_moved_over_0.3_bonds": 0, "Lowdin_charge_e": 0.43, "moment_added_to_the_cell_muB": 0.0, "atoms": ["Ag 0.00 0.00 0.00", "Pt 0.07 -2.31 -1.37", "Pt -1.52 2.19 0.61", "Pt 1.55 2.16 0.64", "Pt 0.01 2.13 -1.79", "Pt -1.23 -2.30 1.09", "Pt -1.64 0.03 2.35", "Pt 1.37 -2.29 1.07", "Pt 1.61 0.01 2.42", "Pt 1.60 0.01 -2.46", "Pt -1.62 0.04 -2.51", "Pt 3.14 0.04 -0.10", "Pt -3.15 0.08 -0.16", "Pt -2.52 -2.26 -1.27", "Pt 0.01 2.12 3.01", "Pt 2.67 -2.28 -1.30", "Pt 0.07 -2.27 3.44", "Pt 3.03 2.18 -1.80"]}, "in_the_perfect_crystal": {"nearest_atoms": "12 Pt at 2.78 Å", "ang_off_its_site": 0.0, "host_atoms_that_moved_over_0.3_bonds": 0, "Lowdin_charge_e": 0.44, "moment_added_to_the_cell_muB": 0.0, "atoms": ["Ag 0.00 0.00 0.00", "Pt -1.39 0.00 2.41", "Pt 1.39 0.00 -2.41", "Pt -2.78 0.00 0.00", "Pt 2.78 0.00 0.00", "Pt -1.39 0.00 -2.41", "Pt 1.39 0.00 2.41", "Pt 1.39 -2.27 -0.80", "Pt -1.39 2.27 0.80", "Pt 1.39 2.27 0.80", "Pt -1.39 -2.27 -0.80", "Pt 0.00 2.27 -1.61", "Pt 0.00 -2.27 1.61", "Pt 0.00 2.26 3.19", "Pt 0.00 -2.26 -3.19", "Pt 2.77 2.26 -1.60", "Pt -2.77 -2.26 1.60", "Pt -2.77 2.26 -1.60", "Pt 2.77 -2.26 1.60"]}}, "run_times": ["PBEsol relaxation of the host alone in the dipole's cell, with a search for lower electronic states, in our DFT code (744 atoms): 290 s on one H100.", "a search of a defect's sites and shapes, with the learned potential PET-MAD, 2 runs (288 to 744 atoms): 157 to 237 s each on 16 vCPUs (AMD EPYC).", "PBEsol relaxation of the defect in the dipole's cell, with a search for lower electronic states, in our DFT code, 5 runs (744 atoms): 230 to 238 s each on one H100.", "PBEsol single point of the host alone in the dipole's cell, on a finer mesh, in our DFT code (744 atoms): 273 s on one H100.", "PBEsol single point of the defect in the dipole's cell, on a finer mesh, in our DFT code, 2 runs (744 atoms): 160 to 164 s each on one H100.", "r²SCAN single point of the defect in the dipole's cell, with a search for lower electronic states, in our DFT code (744 atoms): 401 s on one H100.", "r²SCAN single point of the host alone in the dipole's cell, with a search for lower electronic states, in our DFT code (744 atoms): 395 s on one H100.", "RPBE single point of the defect in the dipole's cell, with a search for lower electronic states, in our DFT code (744 atoms): 218 s on one H100.", "RPBE single point of the host alone in the dipole's cell, with a search for lower electronic states, in our DFT code (744 atoms): 213 s on one H100.", "PBEsol relaxation of the host alone in the perfect supercell, with a search for lower electronic states, in our DFT code (288 atoms): 32 s on one H100.", "PBEsol relaxation of the defect in the perfect supercell, with a search for lower electronic states, in our DFT code (288 atoms): 35 s on one H100.", "PBEsol single point of the host alone in the perfect supercell, on a finer mesh, in our DFT code (288 atoms): 36 s on one H100.", "PBEsol single point of the defect in the perfect supercell, on a finer mesh, in our DFT code (288 atoms): 33 s on one H100.", "r²SCAN single point of the defect in the perfect supercell, with a search for lower electronic states, in our DFT code (288 atoms): 55 s on one H100.", "r²SCAN single point of the host alone in the perfect supercell, with a search for lower electronic states, in our DFT code (288 atoms): 52 s on one H100.", "RPBE single point of the defect in the perfect supercell, with a search for lower electronic states, in our DFT code (288 atoms): 32 s on one H100.", "RPBE single point of the host alone in the perfect supercell, with a search for lower electronic states, in our DFT code (288 atoms): 32 s on one H100."]}